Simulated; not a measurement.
{"series": "Pairs of Si on a site of La with a defect on a site of La in hexagonal La2O3, at the charge +2", "what_changes": "the partner", "about": "These values are gathered from the members' own records, and the series may have further members that aren't given here. A pair of members is compared in the methods that have both. The methods disagree on it if two put it in opposite orders, each by more than any stated margin, and it's otherwise too close to tell if one is within that margin. Signs are counted likewise. A percentage is null where the mean size is within the margin. Agreement between methods doesn't show that they're right.", "quantities": [{"quantity": "the relaxation volume with the Fermi level tied to the conduction band's edge, in Å³", "methods_and_checks": ["Plane-wave PAW DFT, from supercells' stresses, with each method on its own lattice. Against measurements, and as a share of their mean size, HSE06 missed the volumes of 12 dopants in Si, Ge, GaAs and diamond by 20% on average, the pressure shifts of 16 levels in Si, Ge, GaAs and InP by 19%, and the traceless dipoles of 6 defects in Si and diamond by 26%, with every clear sign right. Most of those levels' shifts are largely the band's own. No other host was checked, and so no oxide or nitride."], "members": [{"member": "Hf on a site of La", "HSE06": -4.4, "DD-r²SCAN": -7.4, "r²SCAN": -7.2}, {"member": "Zr on a site of La", "note": "This volume depends on the supercell, as a larger one changed it by -0.9 Å³ in r²SCAN, or 6% of the host's volume per atom."}]}]}